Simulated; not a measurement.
{"property": "nucleation of a metal on a surface: a small cluster, flat against heaped", "metal": "Nb", "atoms": 5, "substrate": "monolayer MoS₂", "series": ["Nb clusters on monolayer MoS₂, by the number of atoms", "Clusters of 5 atoms on monolayer MoS₂, by the metal", "Clusters of 5 Nb atoms, by the substrate"], "slab": "It's one free-standing layer. Its cell has 48 atoms.", "method": "Plane-wave PAW DFT, with a dipole correction, a 2×2 k-mesh and 0.03 eV of Gaussian smearing, from which the energies are extrapolated to none. r²SCAN+rVV10 (cutoff 450 eV) chose the structures. PBEsol (420 eV) and rev-vdW-DF2 (420 eV) relaxed those again wherever they give a value, with no wider search. Each of these has its own lattice constant. In the DFT code each final energy had a search for lower electronic states with collinear spins, which doesn't try every magnetic order. There is no spin–orbit, zero-point or thermal term, and no vibrations were calculated. The free atom is in each method's lowest state, which needn't be the real atom's.", "search": "The learned potentials PET-MAD-S v1.6.0 and PET-OMat-S v1.0.0 (with D3) and a third one relaxed 470 random, grown and altered starts, and any that split or came within 4.3 Å of its periodic image was dropped. r²SCAN+rVV10 at 450 eV on a 1×1 k-mesh shifted off Γ began to relax 22 of their low structures, and went on with 7, of which 4 had the full settings. A potential also chose some of the relaxations' steps, but every structure here ends on DFT's own forces (at most 0.06 eV/Å, or 0.08 in the other relaxed methods).", "definitions": "A cluster is heaped if an atom sits on top of others, or stands over 1.2 Å above one and clearly further from the slab, so an upright one counts. Any other is called flat, and can be tilted, puckered or even three-dimensional. Either may be a saddle. One under which a bond of the slab has parted counts apart, as reacted. Reactions, alloying and defects weren't searched for. But for their difference, the energies are of the lower of flat and heaped, and a positive binding is a gain.", "known_errors": "This method missed our own marks against measurements. In r²SCAN+rVV10, dimers' binding on metals had a median error of 47% (0.09 eV; always guessing the measured median gives 34%), too strong in 6 of 14, with the right sign in 10 of 11 changes over 0.1 eV. Lone atoms' binding, nearly all on metals, had a median error of 26% (0.53 eV; always guessing the measured median gives 15%), too strong in 21 of 26, with the right sign in 48 of 62 changes over 0.1 eV. Whether the flat cluster of six is the lower gave the observed wetting in 50 of 59 pairs, and wrongly said 'wets' in 9 and 'does not wet' in 0, while guessing that metals alone are wetted gets 50. No nitride, silica or passivated face was among these. A search of twice the effort from another seed, on 25 random pairs of this sort, ended over 0.1 eV lower for 8 of 129 structures and as much higher for 1 (by at most 1.2 eV, or 11% of that one's binding against free atoms). It found 6 forms that the first hadn't, and missed 3. With a denser mesh (and a metal one layer thicker) or a wider sheet, the binding per atom of 12 clusters of four against free atoms moved by at most 0.09 eV (2%). Heaped less flat moved by at most 0.11 eV (10% of its mean size), but for one case whose new search missed the lowest heap, by 2.0 eV.", "doubts": ["Some of these results are doubtful; see the notes after them."], "energies_eV": {"heaped less flat, for the whole cluster (positive if flat is lower)": {"r²SCAN+rVV10": -1.07, "PBEsol": -1.06, "rev-vdW-DF2": -1.34}, "binding per atom, against lone adatoms": {"r²SCAN+rVV10": 1.82}, "binding of the last atom, against a lone adatom": {"r²SCAN+rVV10": 2.34}, "energy per atom over the bulk metal": {"r²SCAN+rVV10": 2.3, "PBEsol": 2.28, "rev-vdW-DF2": 2.23}, "binding per atom, against free atoms": {"r²SCAN+rVV10": 4.46, "PBEsol": 5.43, "rev-vdW-DF2": 5.12}, "binding against two clusters, of 3 and 2 atoms": {"r²SCAN+rVV10": 2.79, "PBEsol": 2.85, "rev-vdW-DF2": 2.98}}, "agreement_on_the_sign": {"heaped less flat, for the whole cluster (positive if flat is lower)": "all 3 methods agree", "binding per atom, against lone adatoms": "all 3 methods agree"}, "reacted_over_the_lowest_intact_in_r²SCAN+rVV10_eV": -3.97, "structures_in_r²SCAN+rVV10": {"surface_cell_ang": [[12.69, 0.0], [6.34, 10.99]], "flat": {"shape": "planar", "raised_atoms": 0, "distances_between_neighbours_ang": [2.61, 2.64, 2.86, 2.9, 2.93, 3.1], "each_atom's_nearest_in_the_slab_ang": ["S 2.34, S 2.38, S 2.64", "S 2.32, S 2.37, S 2.63", "S 2.34, S 2.39, S 2.40", "S 2.33, S 2.37, S 2.66", "S 2.34, S 2.38, S 2.65"], "heights_over_the_clean_slab's_highest_atom_but_H_ang": [1.59, 1.59, 1.54, 1.61, 1.61], "largest_move_of_a_slab_atom_but_H_ang": 0.16, "bader_charge_e": 3.76, "atoms'_Hirshfeld_moments_muB": [-1.2, 0.5, 0.2, 0.4, 1.1], "moment_of_the_cell_muB": 1.0, "highest_filled_and_lowest_empty_level_on_the_mesh_from_the_vacuum_eV": [-4.11, -3.95], "binding_within_the_cluster_lifted_off_and_frozen_eV": 11.54, "binding_of_that_frozen_cluster_to_the_slab_eV": 9.68, "distance_to_its_periodic_image_ang": 6.9, "atoms_from_its_middle_ang": ["Nb -2.21 2.09 0.01", "Nb 0.43 2.03 0.00", "Nb -0.87 -0.51 -0.05", "Nb 1.96 -0.66 0.02", "Nb 0.70 -2.95 0.02"], "nearest_slab_atoms_ang": ["S 0.64 0.37 -1.60", "S -0.90 3.26 -1.54", "S 2.38 -2.42 -1.52", "S -2.61 0.30 -1.50", "S -1.04 -2.40 -1.51", "S 2.25 3.15 -1.53", "S -4.10 3.13 -1.52", "S 0.66 -5.11 -1.52", "S 3.84 0.38 -1.54", "Mo -2.54 2.20 -3.15", "Mo -0.93 -0.53 -3.23", "Mo 0.64 -3.30 -3.15", "Mo 0.68 2.22 -3.18", "Mo 2.25 -0.53 -3.17"]}, "heaped": {"shape": "three-dimensional", "raised_atoms": 1, "distances_between_neighbours_ang": [2.27, 2.48, 2.63, 2.64, 2.71, 2.77, 2.85, 2.85, 2.93], "each_atom's_nearest_in_the_slab_ang": ["S 2.43, S 2.44, S 2.76", "S 4.08", "S 2.29, S 2.40, S 2.53", "S 2.30, S 2.40, S 2.57", "S 2.87"], "heights_over_the_clean_slab's_highest_atom_but_H_ang": [1.71, 3.83, 1.6, 1.61, 3.42], "largest_move_of_a_slab_atom_but_H_ang": 0.71, "bader_charge_e": 2.57, "atoms'_Hirshfeld_moments_muB": [0.5, 0.1, 0.2, -0.1, -0.1], "moment_of_the_cell_muB": 1.0, "highest_filled_and_lowest_empty_level_on_the_mesh_from_the_vacuum_eV": [-3.57, -3.33], "binding_within_the_cluster_lifted_off_and_frozen_eV": 15.94, "binding_of_that_frozen_cluster_to_the_slab_eV": 6.35, "distance_to_its_periodic_image_ang": 9.8, "atoms_from_its_middle_ang": ["Nb -1.62 0.98 -0.72", "Nb -0.52 0.28 1.39", "Nb -0.36 -1.49 -0.83", "Nb 1.09 1.06 -0.82", "Nb 1.42 -0.83 0.99"], "nearest_slab_atoms_ang": ["S 1.61 -0.92 -1.87", "S -2.06 -0.78 -2.37", "S -0.34 2.22 -2.38", "S -0.38 -3.47 -2.41", "S 2.82 2.09 -2.42", "S -3.51 2.05 -2.43", "Mo -0.38 -1.59 -3.98", "Mo 1.21 1.16 -3.97", "Mo -1.91 1.13 -3.99"]}, "reacted": {"shape": "three-dimensional", "distances_between_neighbours_ang": [2.76, 2.79, 2.89, 3.08], "each_atom's_nearest_in_the_slab_ang": ["S 2.32, S 2.36, S 2.44, S 2.58", "S 2.32, S 2.36, S 2.45", "S 2.34, S 2.55, S 2.55, Mo 2.64", "S 2.43, Mo 2.56, S 2.62, Mo 2.77", "S 2.31, S 2.32, S 2.47"], "heights_over_the_clean_slab's_highest_atom_but_H_ang": [1.43, 1.41, 0.31, 0.31, 1.48], "slab_bonds_parted": {"Mo–S": 6}, "largest_move_of_a_slab_atom_but_H_ang": 4.88, "bader_charge_e": 5.78, "atoms'_Hirshfeld_moments_muB": [0.0, 0.2, 0.0, 0.0, 0.0], "moment_of_the_cell_muB": 1.0, "highest_filled_and_lowest_empty_level_on_the_mesh_from_the_vacuum_eV": [-4.3, -4.01], "distance_to_its_periodic_image_ang": 4.8, "atoms_from_its_middle_ang": ["Nb -3.18 -0.66 0.45", "Nb -1.80 -3.05 0.42", "Nb 3.54 3.43 -0.68", "Nb 1.82 0.88 -0.67", "Nb -0.39 -0.59 0.49"], "nearest_slab_atoms_ang": ["S -1.75 0.59 -0.95", "S -3.55 -2.46 -0.97", "S -0.03 -2.35 -0.98", "S 2.47 2.38 1.12", "S -1.82 -1.48 2.30", "S 6.05 3.17 -1.06", "S 4.48 5.78 -0.95", "Mo 1.52 2.31 -2.78", "S -5.00 0.39 -1.06", "S 4.37 0.49 -1.14", "Mo 4.59 2.27 -2.81", "Mo 2.96 5.05 -2.79", "Mo 2.94 -0.54 -2.78", "S -0.08 3.05 -1.14", "Mo -3.36 -0.54 -2.62", "Mo -1.78 -3.15 -2.67", "Mo -0.21 -0.45 -2.62", "S 1.38 5.80 -1.14", "S 2.94 -2.29 -1.14"]}}, "lone_adatom": {"binding_against_the_free_atom_eV": {"r²SCAN+rVV10": 2.63}, "in_r²SCAN+rVV10": {"each_atom's_nearest_in_the_slab_ang": ["S 2.37, S 2.37, S 2.37"], "heights_over_the_clean_slab's_highest_atom_but_H_ang": [1.44], "largest_move_of_a_slab_atom_but_H_ang": 0.16, "bader_charge_e": 1.1, "atoms'_Hirshfeld_moments_muB": [2.6], "moment_of_the_cell_muB": 5.0, "highest_filled_and_lowest_empty_level_on_the_mesh_from_the_vacuum_eV": [-4.23, -3.46]}}, "free_atom's_unpaired_electrons": {"r²SCAN+rVV10": 5.0, "PBEsol": 5.0, "rev-vdW-DF2": 5.0, "HSE06+D3(BJ)": 5.0}, "bulk_metal_cohesive_energy_eV": {"r²SCAN+rVV10": 6.76, "PBEsol": 7.7, "rev-vdW-DF2": 7.34}, "clean_slab_in_r²SCAN+rVV10": {"band_edges_from_the_vacuum_on_a_3x3_mesh_through_Gamma_eV": [-6.16, -4.39]}, "other_runs": "Those of the lone adatom, the clean slab and the other references are in this pair's record of two atoms, and each smaller cluster's in its own.", "notes_on_the_results": {"doubts": ["With 3, 4 and 5 Nb a reacted structure lies lower in r²SCAN+rVV10, so the intact ones that the energies use are only metastable.", "The program questioned the state or energy of the free atom in PBEsol (fractionally_occupied_shell) and the free atom in rev-vdW-DF2 (fractionally_occupied_shell)."]}, "run_times": ["relaxations with a learned potential, and not DFT, 5 runs (53 atoms): 1 to 13 s each on one shared H100.", "search for a cluster's structures on the learned potential PET-MAD-S v1.6.0 (53 atoms): 269 s on 8 vCPUs (AMD EPYC).", "search for a cluster's structures on the learned potential PET-OMat-S v1.0.0 (53 atoms): 151 s on 8 vCPUs (Intel Xeon).", "r²SCAN+rVV10 points of a first look at a cluster, in the DFT code, 13 runs (53 atoms): 128 to 433 s each on 8 vCPUs (AMD EPYC, AMD EPYC 9755, Intel Xeon).", "r²SCAN+rVV10 points of a first look at a cluster (first steps chosen on PET-MAD-S v1.6.0, corrected to them), in the DFT code, 4 runs (53 atoms): 177 to 451 s each on 8 vCPUs (AMD EPYC, Intel Xeon).", "r²SCAN+rVV10 points of a first look at a cluster (first steps chosen on PET-OMat-S v1.0.0, corrected to them), in the DFT code, 5 runs (53 atoms): 220 to 622 s each on 8 vCPUs (AMD EPYC 9755, Intel Xeon).", "r²SCAN+rVV10 points that relax a cluster (first steps chosen on PET-MAD-S v1.6.0, corrected to them), in the DFT code, 2 runs (53 atoms): 122 to 168 s each on 8 vCPUs (AMD EPYC, AMD EPYC 9755).", "r²SCAN+rVV10 points that relax a cluster (first steps chosen on PET-OMat-S v1.0.0, corrected to them), in the DFT code, 2 runs (53 atoms): 237 to 315 s each on 8 vCPUs (AMD EPYC, Intel Xeon).", "r²SCAN+rVV10 points that relax a cluster, in the DFT code, 3 runs (53 atoms): 222 to 1,000 s each on 8 vCPUs (AMD EPYC 9755, Intel Xeon).", "r²SCAN+rVV10 points that relax a cluster, with the search for lower states (first steps chosen on PET-MAD-S v1.6.0, corrected to them), in the DFT code (53 atoms): 754 s on 16 vCPUs (AMD EPYC 9755).", "r²SCAN+rVV10 points that relax a cluster, with the search for lower states, in the DFT code, 2 runs (53 atoms): 756 to 1,522 s each on 16 vCPUs (Intel Xeon).", "r²SCAN+rVV10 points that relax a cluster, with the search for lower states (first steps chosen on PET-OMat-S v1.0.0, corrected to them), in the DFT code (53 atoms): 2,628 s on 16 vCPUs (Intel Xeon).", "PBEsol points that relax a cluster, with the search for lower states (first steps chosen on PET-MAD-S v1.6.0, corrected to them), in the DFT code (53 atoms): 394 s on 16 vCPUs (Intel Xeon).", "rev-vdW-DF2 points that relax a cluster, with the search for lower states (first steps chosen on PET-MAD-S v1.6.0, corrected to them), in the DFT code (53 atoms): 317 s on 16 vCPUs (AMD EPYC).", "r²SCAN+rVV10 single points of a cluster lifted off its slab, with the search for lower states, in the DFT code, 2 runs (5 atoms): 307 to 451 s each on 8 vCPUs (AMD EPYC, Intel Xeon).", "PBEsol points that relax a cluster, with the search for lower states (first steps chosen on PET-OMat-S v1.0.0, corrected to them), in the DFT code (53 atoms): 201 s on 16 vCPUs (AMD EPYC).", "rev-vdW-DF2 points that relax a cluster, with the search for lower states (first steps chosen on PET-OMat-S v1.0.0, corrected to them), in the DFT code (53 atoms): 175 s on 16 vCPUs (AMD EPYC)."]}